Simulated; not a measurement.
{"material": "Fm-3m ZrC(100) on Fd-3m ZnAl₂S₄(100)", "family": "metals on semiconductors and insulators", "design": {"substrate": "ZnAl2S4", "film": "ZrC", "fit": 1}, "method": "One abrupt interface between two stoichiometric slabs in vacuum, at 0 K, with the film strained to the substrate. Indices are on the axes of each space group's standard setting. Each crystal was relaxed beforehand in r²SCAN+rVV10 in VASP. The learned potential PET-MAD ranked its faces and endings, and with D3 chose the arrangement, and but for magnetic metals and some other magnets set the film's thinning and inner displacements and each slab's far face, which DFT holds as they are. r²SCAN+rVV10 in our DFT code (PAW, 480 eV, dipole correction) relaxed up to 6 Å on each side of the interface, and the same atoms of each slab alone, for up to three pairs of endings. The values are those of the pair with the highest work of separation less the cost of its two cuts, which is the potential's less what the bare slabs gain in DFT. A further search with PET-MAD and D3 then tried ZnAl₂S₄(100) ending in a chessboard of its tetrahedral cations, which needs a doubled cell. Its best pair of endings was relaxed in the same way, with its next if that was within 0.5 J/m², unless the potential put them over 1.5 J/m² behind the first search's best. They're ranked against single points of the first search's leading pair on that build, whose relaxed bare film they use where they share it. In that ranking the cuts' costs are from the bare slabs' DFT energies, with the potential's allowance for one face of a slab having relaxed more than the other. Any lead of under 0.4 J/m² then counts as a tie. Band edges are those of the unstrained bulk crystals in HSE06, plus any spin–orbit shift, lined up by the atoms' potentials in each slab's middle, and followed to the interface along any field there. The spin–orbit shifts of ZnAl₂S₄ are from r²SCAN in VASP.", "check_against_measurements": {"summary": "The barriers were compared with published measurements on 249 pairs, whatever face was measured and with a pair's two barriers related by its measured gap, and were 0.45 eV off for electrons and 0.53 for holes (root mean square), with the largest misses on wide gaps. Their differences between two substrates under one metal beat predicting none, though for electrons only narrowly without the gaps of over 5 eV, but those between two metals on one substrate didn't: they were 0.44 eV off against 0.38, though 70% of those measured at 0.2 eV or more had the right sign. The works were compared with those of 62 pairs, mostly from liquid drops on ceramics or glass and then raised by 28% (the median by which the solid metals' calculated surface energies exceed their liquids' measured surface tensions), and were 0.76 J/m² too high on average, most of all on nitrides, SiC and diamond, and their differences were worse than predicting none (1.04 against 0.54 J/m²). The dipole is unchecked. Where two metals' barriers were calculated to differ by 0.65 eV or more, the measured difference was typically a third of that, so a ranking of metals is the calculation's, and may not hold in real contacts. The 25 electron barriers that were calculated at 0.6 eV or less, with 1.5 eV or more for holes, were 0.5 eV too low on average. About a fifth of the library was added after this comparison: most of its magnets, ordered alloys and semimetals, every crystal of over 24 atoms, and those with Pr, Nd or a noble gas. Eleven electron barriers with those metals, seven of them Cr's, were then 0.77 eV off, or 0.43 without Cr on BN, which was 2.2 eV too low. Three more were stopped unfinished.", "properties": {"electron barrier": {"bar": "missed, with an error in a change of substrate of 0.63 eV, against a bar of 0.40 and 1.31 for predicting no change", "least_change_taken_as_resolved": "0.65 eV"}, "hole barrier": {"bar": "missed, with an error in a change of substrate of 0.80 eV, against a bar of 0.40 and 1.71 for predicting no change", "least_change_taken_as_resolved": "0.8 eV"}}, "failed": {"a barrier's change between two metals on one substrate": "an error of 0.44 eV, against a bar of 0.40 and 0.38 for predicting no change", "work of separation": "an error in a change of 1.04 J/m², against a bar of 0.45 and 0.54 for predicting no change"}}, "known_limit": "Against measurements of liquid metals on crystals with a gap, this method's works of separation did worse than predicting no change. They are those of ideal, clean faces, and can be many times the measured ones, above all on diamond, SiC and nitrides. Our DFT code often warns that a k-mesh, which is shifted off Γ, lacks the crystal's symmetry. For 107 bulk crystals with that warning, the HSE06 gaps were within 0.1 eV of VASP's. Its effect on the slabs is untested.", "warnings": ["Nothing tests how far the two crystals would react in time, or whether this interface could be grown. Other faces, endings or oxygen contents can give very different values."], "caution": "Some of these results are doubtful; see the notes after them.", "substrate": {"formula": "ZnAl2S4", "space_group": "Fd-3m", "lattice_lengths_A": [9.982, 9.982, 9.982], "face": "(100)", "cells_in_the_ending": 2, "outer_planes_before_relaxing": "Zn, Al₄S₈ at 1.2 Å, Zn₂ at 2.5 Å", "on_the_relaxed_bare_face": "each element's outermost atom lies at a depth of 0.0 Å for S, 0.0 Å for Zn and 0.5 Å for Al", "hse06_gap_eV": 3.41, "r2scan_rvv10_gap_without_spin_orbit_coupling_eV": 2.88, "spin_orbit_coupling_included": true, "bare_ionisation_energy_eV": 7.0, "bare_electron_affinity_eV": 3.59}, "film": {"formula": "ZrC", "space_group": "Fm-3m", "lattice_lengths_A": [4.705, 4.705, 4.705], "face": "(100)", "cells_in_the_ending": 1, "outer_planes_before_relaxing": "ZrC, ZrC at 2.4 Å", "on_the_relaxed_bare_face": "each element's outermost atom lies at a depth of 0.0 Å for C and 0.0 Å for Zr", "note": "The lattice lengths are the unstrained crystal's, and the bare levels the strained film's.", "bare_work_function_eV": 4.09}, "fit": "9 cells of ZrC(100) on 2 of ZnAl₂S₄(100), with [01-1] along [001], in 99.6 Å² and 202 atoms; the film is strained by +0.0% and +0.0% in the plane and +0.2% along its normal", "values": {"electron_barrier_eV": 1.26, "hole_barrier_eV": 2.15, "work_of_separation_J_per_m2": 0.79, "shortest_distance_across_A": 1.95, "interface_dipole_eV": -0.76}, "standard_errors": {}, "definitions": {"electron_barrier_eV": "The substrate's conduction edge less the Fermi level.", "hole_barrier_eV": "The Fermi level less the substrate's valence edge.", "work_of_separation_J_per_m2": "The energy to part the interface into two relaxed slabs, with the film still strained.", "shortest_distance_across_A": "The shortest distance between an atom of the substrate and one of the film.", "interface_dipole_eV": "How far joining raises the film's levels against the substrate's, from where a common vacuum level puts them."}, "search": ["the learned potential PET-MAD, with D3's dispersion, relaxed 32 placings in its first search and 32 more in its further one, and has a work of separation of 0.91 J/m² for the reported placing", "ZnAl₂S₄(100) is made neutral by a partly filled outer plane, and ends, before relaxing and in 2 cells of its face, in Zn, Al₄S₈ at 1.2 Å, Zn₂ at 2.5 Å", "ZrC ends, before relaxing and in one cell of its face, in ZrC, ZrC at 2.4 Å"], "other_endings": null, "bonding": "shortest distance across 1.95 Å (C–Zn, the film's atom first); contacts within 1.17 times their covalent radii and 0.7 Å of both atoms' shortest: C–Zn 1.0 per nm² at 1.95 Å, Zr–S 6.0 per nm² at 3.17–3.26 Å", "structure": {"cell_A": [[7.058, 7.058, 0.0], [-7.058, 7.058, 0.0], [0.0, 0.0, 44.8]], "symbols": "Zn S S S S Al Al Al Al S S S S Zn Zn S S S S Al Al Al Al S S S S Zn Zn S S S S Al Al Al Al S S S S Zn Zn S S S S Al Al Al Al S S S S Zn Zn S S S S Al Al Al Al S S S S Zn Zn S S S S Al Al Al Al S S S S Zn Zn S S S S Al Al Al Al S S S S Zn Zn S S S S Al Al Al Al S S S S Zn Zr C Zr C Zr C Zr C Zr C Zr C Zr C Zr C Zr C Zr C Zr C Zr C Zr C Zr C Zr C Zr C Zr C Zr C Zr C Zr C Zr C Zr C Zr C Zr C Zr C Zr C Zr C Zr C Zr C Zr C Zr C Zr C Zr C Zr C Zr C Zr C Zr C Zr C Zr C Zr C Zr C Zr C Zr C Zr C Zr C", "substrate_atoms": 112, "positions_from_the_learned_potential_A": [[3.53, 7.01, 7.33], [-1.59, 3.46, 7.29], [1.58, 10.51, 7.28], [-1.59, 10.66, 7.28], [1.59, 3.6, 7.28], [-0.13, 5.15, 7.79], [0.13, 1.91, 7.79], [0.13, 12.21, 7.79], [-0.14, 8.97, 7.79], [-5.47, 7.06, 7.61], [-1.59, 7.06, 7.6], [1.42, 7.05, 7.5], [5.64, 7.06, 7.5], [-3.53, 3.55, 8.58], [-3.53, 10.56, 8.58], [-0.0, 8.69, 10.07], [0.0, 12.49, 10.07], [0.01, 1.63, 10.07], [-0.01, 5.43, 10.07], [5.31, 7.06, 10.05], [1.74, 7.06, 10.05], [-1.82, 7.06, 9.96], [-5.24, 7.06, 9.96], [-3.53, 5.39, 10.09], [3.53, 8.68, 10.04], [3.53, 5.43, 10.03], [-3.53, 8.73, 10.09], [0.0, 10.59, 11.35], [-0.0, 3.53, 11.35], [1.89, 7.06, 12.43], [-1.89, 7.06, 12.43], [-5.16, 7.06, 12.43], [5.16, 7.06, 12.43], [3.53, 8.82, 12.52], [3.53, 5.29, 12.52], [-3.53, 8.82, 12.52], [-3.53, 5.29, 12.52], [-1.89, 10.59, 12.61], [1.89, 10.59, 12.61], [-1.89, 3.53, 12.61], [1.89, 3.53, 12.61], [0.0, 7.06, 13.77], [0.0, 0.0, 13.77], [-3.53, 5.16, 14.92], [-3.53, 8.95, 14.92], [3.53, 5.16, 14.92], [3.53, 8.95, 14.92], [1.76, 3.53, 15.02], [-1.76, 3.53, 15.02], [1.76, 10.59, 15.02], [-1.76, 10.59, 15.02], [0.0, 8.95, 15.11], [0.0, 5.16, 15.11], [-0.0, 1.89, 15.11], [0.0, 12.22, 15.11], [-3.53, 7.06, 16.26], [3.53, 7.06, 16.26], [-1.63, 3.53, 17.42], [1.63, 10.59, 17.42], [-1.63, 10.59, 17.42], [1.63, 3.53, 17.42], [0.0, 5.29, 17.51], [0.0, 1.76, 17.51], [0.0, 12.35, 17.51], [-0.0, 8.82, 17.51], [-5.42, 7.06, 17.6], [-1.63, 7.06, 17.6], [1.63, 7.06, 17.6], [5.42, 7.06, 17.6], [-3.53, 3.53, 18.76], [3.53, 3.53, 18.76], [0.0, 8.69, 19.92], [0.0, 12.48, 19.92], [0.0, 1.63, 19.92], [0.0, 5.42, 19.92], [5.29, 7.06, 20.01], [1.76, 7.06, 20.01], [-1.76, 7.06, 20.01], [-5.29, 7.06, 20.01], [-3.53, 5.42, 20.1], [3.53, 8.69, 20.1], [3.53, 5.42, 20.1], [-3.53, 8.69, 20.1], [0.0, 10.59, 21.18], [0.0, 3.53, 21.18], [1.88, 7.06, 22.42], [-1.87, 7.06, 22.48], [-5.18, 7.06, 22.49], [5.19, 7.06, 22.43], [3.53, 8.79, 22.53], [3.53, 5.33, 22.53], [-3.53, 8.78, 22.47], [-3.53, 5.34, 22.47], [-1.9, 10.56, 22.48], [1.9, 10.62, 22.48], [-1.9, 3.56, 22.48], [1.91, 3.49, 22.48], [0.08, 7.06, 23.9], [6.98, 7.06, 23.93], [-3.52, 5.11, 25.0], [-3.53, 9.01, 25.0], [3.53, 5.12, 24.88], [3.53, 9.0, 24.88], [1.7, 3.57, 24.76], [-1.7, 3.49, 24.76], [1.7, 10.55, 24.76], [-1.71, 10.62, 24.76], [0.02, 8.99, 25.2], [0.02, 5.12, 25.21], [-0.03, 1.94, 25.23], [-0.03, 12.17, 25.23], [-3.47, 7.06, 26.16], [-1.1, 2.35, 37.44], [1.26, 2.35, 37.52], [1.25, 2.35, 35.15], [-1.1, 2.35, 35.19], [-1.1, 2.35, 32.83], [1.26, 2.35, 32.83], [1.26, 2.36, 30.5], [-1.09, 2.34, 30.47], [-1.09, 2.34, 28.18], [1.28, 2.38, 28.2], [1.25, 4.7, 37.44], [3.61, 4.7, 37.52], [3.61, 4.7, 35.15], [1.25, 4.7, 35.19], [1.26, 4.7, 32.83], [3.61, 4.7, 32.83], [3.61, 4.71, 30.5], [1.25, 4.71, 30.46], [1.24, 4.71, 28.19], [3.62, 4.7, 28.19], [3.61, 7.05, 37.44], [5.96, 7.05, 37.52], [5.96, 7.06, 35.15], [3.61, 7.05, 35.19], [3.61, 7.06, 32.83], [5.96, 7.06, 32.83], [5.95, 7.06, 30.5], [3.61, 7.05, 30.45], [3.61, 7.06, 28.16], [5.96, 7.06, 28.19], [-5.8, 7.05, 37.44], [-3.45, 7.05, 37.52], [-3.45, 7.06, 35.15], [-5.8, 7.05, 35.19], [-5.8, 7.06, 32.83], [-3.45, 7.06, 32.83], [-3.45, 7.06, 30.49], [-5.8, 7.05, 30.44], [-5.86, 7.06, 28.22], [-3.45, 7.05, 28.1], [-3.45, 9.41, 37.44], [-1.1, 9.41, 37.52], [-1.1, 9.41, 35.15], [-3.45, 9.41, 35.19], [-3.45, 9.41, 32.83], [-1.1, 9.41, 32.83], [-1.1, 9.42, 30.5], [-3.45, 9.4, 30.46], [-3.45, 9.47, 28.2], [-1.12, 9.43, 28.21], [-1.1, 11.76, 37.44], [1.26, 11.76, 37.52], [1.25, 11.76, 35.15], [-1.1, 11.76, 35.19], [-1.1, 11.76, 32.83], [1.26, 11.76, 32.83], [1.26, 11.75, 30.5], [-1.09, 11.76, 30.47], [-1.09, 11.77, 28.18], [1.28, 11.73, 28.2], [-3.45, 4.7, 37.44], [-1.1, 4.7, 37.52], [-1.1, 4.7, 35.15], [-3.45, 4.7, 35.19], [-3.45, 4.7, 32.83], [-1.1, 4.7, 32.83], [-1.1, 4.69, 30.5], [-3.45, 4.71, 30.46], [-3.45, 4.64, 28.2], [-1.12, 4.68, 28.21], [-1.1, 7.05, 37.44], [1.26, 7.05, 37.52], [1.25, 7.06, 35.15], [-1.1, 7.05, 35.19], [-1.1, 7.06, 32.83], [1.26, 7.06, 32.83], [1.26, 7.06, 30.5], [-1.11, 7.05, 30.44], [-1.05, 7.05, 28.21], [1.26, 7.06, 28.19], [1.25, 9.41, 37.44], [3.61, 9.41, 37.52], [3.61, 9.41, 35.15], [1.25, 9.41, 35.19], [1.26, 9.41, 32.83], [3.61, 9.41, 32.83], [3.61, 9.4, 30.5], [1.25, 9.4, 30.46], [1.24, 9.4, 28.19], [3.62, 9.41, 28.19]], "relaxed_positions_A": [[3.53, 7.01, 7.33], [-1.59, 3.46, 7.29], [1.58, 10.51, 7.28], [-1.59, 10.66, 7.28], [1.59, 3.6, 7.28], [-0.13, 5.15, 7.79], [0.13, 1.91, 7.79], [0.13, 12.21, 7.79], [-0.14, 8.97, 7.79], [-5.47, 7.06, 7.61], [-1.59, 7.06, 7.6], [1.42, 7.05, 7.5], [5.64, 7.06, 7.5], [-3.53, 3.55, 8.58], [-3.53, 10.56, 8.58], [-0.0, 8.69, 10.07], [0.0, 12.49, 10.07], [0.01, 1.63, 10.07], [-0.01, 5.43, 10.07], [5.31, 7.06, 10.05], [1.74, 7.06, 10.05], [-1.82, 7.06, 9.96], [-5.24, 7.06, 9.96], [-3.53, 5.39, 10.09], [3.53, 8.68, 10.04], [3.53, 5.43, 10.03], [-3.53, 8.73, 10.09], [0.0, 10.59, 11.35], [-0.0, 3.53, 11.35], [1.89, 7.06, 12.43], [-1.89, 7.06, 12.43], [-5.16, 7.06, 12.43], [5.16, 7.06, 12.43], [3.53, 8.82, 12.52], [3.53, 5.29, 12.52], [-3.53, 8.82, 12.52], [-3.53, 5.29, 12.52], [-1.89, 10.59, 12.61], [1.89, 10.59, 12.61], [-1.89, 3.53, 12.61], [1.89, 3.53, 12.61], [0.0, 7.06, 13.77], [0.0, 0.0, 13.77], [-3.53, 5.16, 14.92], [-3.53, 8.95, 14.92], [3.53, 5.16, 14.92], [3.53, 8.95, 14.92], [1.76, 3.53, 15.02], [-1.76, 3.53, 15.02], [1.76, 10.59, 15.02], [-1.76, 10.59, 15.02], [0.0, 8.95, 15.11], [0.0, 5.16, 15.11], [0.0, 1.89, 15.11], [0.0, 12.22, 15.11], [-3.53, 7.06, 16.26], [3.53, 7.06, 16.26], [-1.63, 3.53, 17.42], [1.63, 10.59, 17.42], [-1.63, 10.59, 17.42], [1.63, 3.53, 17.42], [0.0, 5.29, 17.51], [0.0, 1.76, 17.51], [0.0, 12.35, 17.51], [0.0, 8.82, 17.51], [-5.42, 7.06, 17.6], [-1.63, 7.06, 17.6], [1.63, 7.06, 17.6], [5.42, 7.06, 17.6], [-3.53, 3.53, 18.76], [3.53, 3.53, 18.76], [0.0, 8.69, 19.92], [0.0, 12.48, 19.92], [0.0, 1.63, 19.92], [0.0, 5.42, 19.92], [5.29, 7.06, 20.01], [1.76, 7.06, 20.01], [-1.76, 7.06, 20.01], [-5.29, 7.06, 20.01], [-3.53, 5.42, 20.1], [3.53, 8.69, 20.1], [3.53, 5.42, 20.1], [-3.53, 8.69, 20.1], [0.0, 10.59, 21.2], [0.0, 3.53, 21.2], [1.88, 7.06, 22.42], [-1.87, 7.06, 22.47], [-5.18, 7.06, 22.48], [5.19, 7.06, 22.42], [3.53, 8.79, 22.56], [3.53, 5.32, 22.56], [-3.53, 8.79, 22.49], [-3.53, 5.33, 22.49], [-1.9, 10.56, 22.48], [1.91, 10.62, 22.48], [-1.9, 3.56, 22.48], [1.91, 3.5, 22.48], [0.07, 7.06, 23.9], [6.99, 7.06, 23.92], [-3.52, 5.11, 24.99], [-3.52, 9.01, 24.99], [3.53, 5.11, 24.91], [3.53, 9.0, 24.91], [1.7, 3.57, 24.77], [-1.7, 3.49, 24.77], [1.7, 10.55, 24.77], [-1.7, 10.62, 24.77], [0.03, 9.0, 25.21], [0.03, 5.12, 25.21], [-0.02, 1.95, 25.24], [-0.02, 12.17, 25.24], [-3.47, 7.06, 26.17], [-1.1, 2.35, 37.47], [1.25, 2.35, 37.55], [1.25, 2.35, 35.18], [-1.1, 2.35, 35.22], [-1.1, 2.35, 32.86], [1.25, 2.35, 32.86], [1.25, 2.36, 30.51], [-1.1, 2.35, 30.5], [-1.09, 2.34, 28.2], [1.28, 2.38, 28.21], [1.25, 4.7, 37.47], [3.6, 4.7, 37.55], [3.6, 4.7, 35.18], [1.25, 4.7, 35.22], [1.25, 4.7, 32.86], [3.6, 4.7, 32.86], [3.61, 4.71, 30.51], [1.25, 4.7, 30.49], [1.24, 4.72, 28.2], [3.61, 4.7, 28.2], [3.6, 7.05, 37.47], [5.96, 7.05, 37.55], [5.95, 7.06, 35.18], [3.6, 7.06, 35.22], [3.6, 7.06, 32.86], [5.96, 7.06, 32.86], [5.95, 7.06, 30.51], [3.6, 7.06, 30.48], [3.6, 7.06, 28.19], [5.95, 7.06, 28.21], [-5.81, 7.05, 37.47], [-3.45, 7.05, 37.55], [-3.46, 7.06, 35.18], [-5.81, 7.06, 35.22], [-5.81, 7.06, 32.86], [-3.45, 7.06, 32.86], [-3.45, 7.06, 30.52], [-5.8, 7.06, 30.47], [-5.85, 7.06, 28.25], [-3.45, 7.06, 28.12], [-3.46, 9.41, 37.47], [-1.1, 9.41, 37.55], [-1.1, 9.41, 35.18], [-3.46, 9.41, 35.22], [-3.45, 9.41, 32.86], [-1.1, 9.41, 32.86], [-1.1, 9.42, 30.51], [-3.45, 9.41, 30.49], [-3.46, 9.45, 28.22], [-1.13, 9.44, 28.22], [-1.1, 11.76, 37.47], [1.25, 11.76, 37.55], [1.25, 11.76, 35.18], [-1.1, 11.76, 35.22], [-1.1, 11.76, 32.86], [1.25, 11.76, 32.86], [1.25, 11.75, 30.51], [-1.1, 11.76, 30.5], [-1.09, 11.78, 28.2], [1.28, 11.73, 28.21], [-3.46, 4.7, 37.47], [-1.1, 4.7, 37.55], [-1.1, 4.7, 35.18], [-3.46, 4.7, 35.22], [-3.45, 4.7, 32.86], [-1.1, 4.7, 32.86], [-1.1, 4.69, 30.51], [-3.45, 4.7, 30.49], [-3.46, 4.66, 28.22], [-1.13, 4.67, 28.22], [-1.1, 7.05, 37.47], [1.25, 7.05, 37.55], [1.25, 7.06, 35.18], [-1.1, 7.06, 35.22], [-1.1, 7.06, 32.86], [1.25, 7.06, 32.86], [1.26, 7.06, 30.51], [-1.11, 7.06, 30.47], [-1.06, 7.06, 28.24], [1.25, 7.06, 28.21], [1.25, 9.41, 37.47], [3.6, 9.41, 37.55], [3.6, 9.41, 35.18], [1.25, 9.41, 35.22], [1.25, 9.41, 32.86], [3.6, 9.41, 32.86], [3.61, 9.4, 30.51], [1.25, 9.41, 30.49], [1.24, 9.39, 28.2], [3.61, 9.41, 28.2]], "largest_force_eV_per_A": 0.04}, "notes_on_the_results": {"warnings": ["ZnAl₂S₄'s bare levels, and so the dipole, are those of its partly filled plane, and may be far from a real surface's. So may the line-up, where the crystals hardly bond.", "The comparison with measurements was made on an earlier build than this pair's runs, and wasn't repeated on theirs."], "why_null": "Values of other_endings that aren't known to be sound are left out."}, "run_times": ["structure search with the learned potential PET-MAD and D3 (202 atoms): 351 s on 16 vCPUs (Intel Xeon).", "r²SCAN+rVV10 potentials and edges of a bulk crystal in our DFT code (14 atoms): 11 s on 16 vCPUs (Intel Xeon).", "HSE06 band edges of a bulk crystal in our DFT code (14 atoms): 12 s on 16 vCPUs (AMD EPYC).", "r²SCAN+rVV10 relaxation of a slab in our DFT code, 3 runs (90 to 202 atoms): 83 to 702 s each on 16 vCPUs (Intel Xeon).", "r²SCAN+rVV10 single point of a slab in our DFT code (202 atoms): 345 s on 60 vCPUs (Intel Xeon).", "r²SCAN+rVV10 single point of a slab in our DFT code, 2 runs (90 to 112 atoms): 39 to 202 s each on 16 vCPUs (AMD EPYC, Intel Xeon).", "structure search with the learned potential PET-MAD and D3 (202 atoms): 522 s on 16 vCPUs (AMD EPYC).", "r²SCAN+rVV10 single point of a slab in our DFT code, 4 runs (112 to 202 atoms): 91 to 465 s each on 16 vCPUs (Intel Xeon).", "r²SCAN+rVV10 single point of a slab in our DFT code (90 atoms): 45 s on 8 vCPUs (Intel Xeon).", "potentials and band edges of a bulk crystal in our DFT code, in r²SCAN+rVV10 (14 atoms): 13 s on 16 vCPUs (Intel Xeon).", "r²SCAN+rVV10 relaxation of a slab in our DFT code (202 atoms): 153 s on 16 vCPUs (AMD EPYC).", "r²SCAN+rVV10 relaxation of a slab in our DFT code (112 atoms): 128 s on 8 vCPUs (Intel Xeon).", "energies of bare slabs, with their faces cut and relaxed, in the learned potential PET-MAD with D3 (112 atoms): 83 s on 4 vCPUs (AMD EPYC).", "HSE06 band edges of ZnAl₂S₄, at listed points and over the zone, in our DFT code (14 atoms): 23 s on 16 vCPUs (Intel Xeon)."]}